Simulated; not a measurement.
{"series": "Selective deposition: HfCp(NMe₂)₃ [(cyclopentadienyl)tris(dimethylamido)hafnium] on a layer of SiMe₂(nOct)(NMe₂) [(dimethylamino)dimethyl(octyl)silane] on each surface", "what_changes": "the surface", "about": "These values are gathered from the members' own records, and the series may have further members that aren't given here. A pair of members is compared in the methods that have both. The methods disagree on it if two put it in opposite orders, each by more than any stated margin, and it's otherwise too close to tell if one is within that margin. Signs are counted likewise. A percentage is null where the mean size is within the margin. Agreement between methods doesn't show that they're right.", "quantities": [{"quantity": "the whole precursor's adsorption energy on the full layer, in eV", "methods_and_checks": ["Plane-wave PAW DFT on slabs in the DFT code. Learned potentials proposed the structures, r²SCAN+rVV10 converged them, and any other method is a single point on those. Energies have no zero-point terms. Each member has the fastest of its searched reactions, by transition-state theory at 250 °C and 10 Pa, so the sort can change along the series. A product can fall back until its by-product leaves, or until a further step uses it up, which is assumed to take a second. An H atom that splits off an arriving molecule on a metal is assumed not to return. The layer is one packing in a small periodic cell, on an ideal slab, and a missing molecule repeats in every cell. A real layer has a range of gaps, and boundaries and dirt, and can spread aside to make room. A co-reactant can also change it, as by hydrolysing a silane's remaining ligands. So these numbers don't say whether a real film grows. No barrier in a layer has been checked against a measurement. Forty cases on layers were searched again, from another seed and with twice the effort. In r²SCAN+rVV10, 76 bound states moved by 0.06 eV on average (5% of the binding), and three were lower by 0.2 to 0.9 eV. 126 reactions' tops moved by 0.15 eV (13% of their mean distance from the gas's level): 12 were lower by 0.2 to 1.3 eV, and 14 higher by 0.2 to 1.0. So the fastest rate at 250 °C moved over a hundredfold on 17 of 75 faces. Both searches share their potentials and their rules for sites, and can miss the same path. These are calculated steps on ideal slabs, and no forecast of whether or where a film grows, even where the methods agree. A rule that we built on such steps called 22 of 50 published cases of selective deposition rightly (44%), where always saying “no selectivity” gets 25."], "members": [{"member": "amorphous SiO₂ with 4.1 OH per nm²", "r²SCAN+rVV10": -1.07, "rev-vdW-DF2": -0.99, "optB88-vdW": -1.44, "HSE06-D3(BJ)": -1.08, "ωB97M-V": -1.24}, {"member": "bare Cu(111)", "r²SCAN+rVV10": -0.77, "rev-vdW-DF2": -0.68, "optB88-vdW": -1.0}, {"member": "bare W(110)", "r²SCAN+rVV10": -0.96, "rev-vdW-DF2": -0.83, "optB88-vdW": -1.21}]}, {"quantity": "the energy of the fastest reaction's top on the full layer, from the reactants, in eV", "methods_and_checks": ["Plane-wave PAW DFT on slabs in the DFT code. Learned potentials proposed the structures, r²SCAN+rVV10 converged them, and any other method is a single point on those. Energies have no zero-point terms. Each member has the fastest of its searched reactions, by transition-state theory at 250 °C and 10 Pa, so the sort can change along the series. A product can fall back until its by-product leaves, or until a further step uses it up, which is assumed to take a second. An H atom that splits off an arriving molecule on a metal is assumed not to return. The layer is one packing in a small periodic cell, on an ideal slab, and a missing molecule repeats in every cell. A real layer has a range of gaps, and boundaries and dirt, and can spread aside to make room. A co-reactant can also change it, as by hydrolysing a silane's remaining ligands. So these numbers don't say whether a real film grows. No barrier in a layer has been checked against a measurement. Forty cases on layers were searched again, from another seed and with twice the effort. In r²SCAN+rVV10, 76 bound states moved by 0.06 eV on average (5% of the binding), and three were lower by 0.2 to 0.9 eV. 126 reactions' tops moved by 0.15 eV (13% of their mean distance from the gas's level): 12 were lower by 0.2 to 1.3 eV, and 14 higher by 0.2 to 1.0. So the fastest rate at 250 °C moved over a hundredfold on 17 of 75 faces. Both searches share their potentials and their rules for sites, and can miss the same path. These are calculated steps on ideal slabs, and no forecast of whether or where a film grows, even where the methods agree. A rule that we built on such steps called 22 of 50 published cases of selective deposition rightly (44%), where always saying “no selectivity” gets 25."], "members": [{"member": "amorphous SiO₂ with 4.1 OH per nm²", "note": "O–[C₁₀H₂₃Si]* + HfCp(NMe₂)₃ → O–Hf(C₅H₅)(NMe₂)₂* + [C₁₀H₂₃Si]NMe₂, where the inhibitor's group is in square brackets.", "r²SCAN+rVV10": 2.45, "rev-vdW-DF2": 2.84, "optB88-vdW": 2.34, "HSE06-D3(BJ)": 2.78, "ωB97M-V": 1.88}, {"member": "bare Cu(111)", "note": "HfCp(NMe₂)₃ → C₁₁H₂₂HfN₃* + H*, by C–H scission. Its product has a HfC₁₁H₂₂N₃ with no bond to the face or the layer. Whether that would stay wasn't calculated. Somewhere on its path inhibitors have moved across the face, with no barrier calculated for that.", "r²SCAN+rVV10": 0.67, "rev-vdW-DF2": 0.82, "optB88-vdW": 0.48}, {"member": "bare W(110)", "note": "HfCp(NMe₂)₃ → C₁₁H₂₂HfN₃* + H*, by C–H scission.", "r²SCAN+rVV10": 0.35, "rev-vdW-DF2": 0.44, "optB88-vdW": 0.02}]}, {"quantity": "the whole precursor's adsorption energy on the layer with one molecule missing, in eV", "methods_and_checks": ["Plane-wave PAW DFT on slabs in the DFT code. Learned potentials proposed the structures, r²SCAN+rVV10 converged them, and any other method is a single point on those. Energies have no zero-point terms. Each member has the fastest of its searched reactions, by transition-state theory at 250 °C and 10 Pa, so the sort can change along the series. A product can fall back until its by-product leaves, or until a further step uses it up, which is assumed to take a second. An H atom that splits off an arriving molecule on a metal is assumed not to return. The layer is one packing in a small periodic cell, on an ideal slab, and a missing molecule repeats in every cell. A real layer has a range of gaps, and boundaries and dirt, and can spread aside to make room. A co-reactant can also change it, as by hydrolysing a silane's remaining ligands. So these numbers don't say whether a real film grows. No barrier in a layer has been checked against a measurement. Forty cases on layers were searched again, from another seed and with twice the effort. In r²SCAN+rVV10, 76 bound states moved by 0.06 eV on average (5% of the binding), and three were lower by 0.2 to 0.9 eV. 126 reactions' tops moved by 0.15 eV (13% of their mean distance from the gas's level): 12 were lower by 0.2 to 1.3 eV, and 14 higher by 0.2 to 1.0. So the fastest rate at 250 °C moved over a hundredfold on 17 of 75 faces. Both searches share their potentials and their rules for sites, and can miss the same path. These are calculated steps on ideal slabs, and no forecast of whether or where a film grows, even where the methods agree. A rule that we built on such steps called 22 of 50 published cases of selective deposition rightly (44%), where always saying “no selectivity” gets 25."], "members": [{"member": "amorphous SiO₂ with 4.1 OH per nm²", "note": "The full layer's own pose binds less well without the missing molecule.", "r²SCAN+rVV10": -0.84, "rev-vdW-DF2": -0.77, "optB88-vdW": -1.22, "HSE06-D3(BJ)": -0.89, "ωB97M-V": -0.99}, {"member": "bare Cu(111)", "r²SCAN+rVV10": -1.43, "rev-vdW-DF2": -1.18, "optB88-vdW": -1.6}, {"member": "bare Ru(0001)", "r²SCAN+rVV10": -1.33, "rev-vdW-DF2": -1.12, "optB88-vdW": -1.37}, {"member": "bare W(110)", "r²SCAN+rVV10": -2.13, "rev-vdW-DF2": -1.8, "optB88-vdW": -1.89}]}, {"quantity": "the energy of the fastest reaction's top on the layer with one molecule missing, from the reactants, in eV", "methods_and_checks": ["Plane-wave PAW DFT on slabs in the DFT code. Learned potentials proposed the structures, r²SCAN+rVV10 converged them, and any other method is a single point on those. Energies have no zero-point terms. Each member has the fastest of its searched reactions, by transition-state theory at 250 °C and 10 Pa, so the sort can change along the series. A product can fall back until its by-product leaves, or until a further step uses it up, which is assumed to take a second. An H atom that splits off an arriving molecule on a metal is assumed not to return. The layer is one packing in a small periodic cell, on an ideal slab, and a missing molecule repeats in every cell. A real layer has a range of gaps, and boundaries and dirt, and can spread aside to make room. A co-reactant can also change it, as by hydrolysing a silane's remaining ligands. So these numbers don't say whether a real film grows. No barrier in a layer has been checked against a measurement. Forty cases on layers were searched again, from another seed and with twice the effort. In r²SCAN+rVV10, 76 bound states moved by 0.06 eV on average (5% of the binding), and three were lower by 0.2 to 0.9 eV. 126 reactions' tops moved by 0.15 eV (13% of their mean distance from the gas's level): 12 were lower by 0.2 to 1.3 eV, and 14 higher by 0.2 to 1.0. So the fastest rate at 250 °C moved over a hundredfold on 17 of 75 faces. Both searches share their potentials and their rules for sites, and can miss the same path. These are calculated steps on ideal slabs, and no forecast of whether or where a film grows, even where the methods agree. A rule that we built on such steps called 22 of 50 published cases of selective deposition rightly (44%), where always saying “no selectivity” gets 25."], "members": [{"member": "amorphous SiO₂ with 4.1 OH per nm²", "note": "O–H* + HfCp(NMe₂)₃ → O–Hf(C₅H₅)(NMe₂)₂* + HNMe₂.", "r²SCAN+rVV10": 0.07, "rev-vdW-DF2": 0.38, "optB88-vdW": -0.08, "HSE06-D3(BJ)": 0.26, "ωB97M-V": -0.13}, {"member": "bare Cu(111)", "note": "HfCp(NMe₂)₃ → C₁₁H₂₂HfN₃* + H*, by C–H scission.", "r²SCAN+rVV10": -0.72, "rev-vdW-DF2": -0.51, "optB88-vdW": -0.86}, {"member": "bare Ru(0001)", "note": "HfCp(NMe₂)₃ → C₁₁H₂₂HfN₃* + H*, by C–H scission.", "r²SCAN+rVV10": -0.33, "rev-vdW-DF2": -0.11, "optB88-vdW": -0.28}, {"member": "bare W(110)", "note": "HfCp(NMe₂)₃ → C₁₁H₂₂HfN₃* + H*, by C–H scission. Somewhere on its path inhibitors have moved across the face, with no barrier calculated for that.", "r²SCAN+rVV10": -1.31, "rev-vdW-DF2": -1.05, "optB88-vdW": -1.14}]}]}